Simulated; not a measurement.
{"series": "Pairs of a vacancy of O with a defect on a site of O in wurtzite ZnO, at the charge +2", "what_changes": "the partner", "about": "These values are gathered from the members' own records, and the series may have further members that aren't given here. A pair of members is compared in the methods that have both. The methods disagree on it if two put it in opposite orders, each by more than any stated margin, and it's otherwise too close to tell if one is within that margin. Signs are counted likewise. A percentage is null where the mean size is within the margin. Agreement between methods doesn't show that they're right.", "quantities": [{"quantity": "the relaxation volume with the Fermi level tied to the conduction band's edge, in Å³", "methods_and_checks": ["Plane-wave PAW DFT, from supercells' stresses, with each method on its own lattice. Against measurements, and as a share of their mean size, HSE06 missed the volumes of 12 dopants in Si, Ge, GaAs and diamond by 20% on average, the pressure shifts of 16 levels in Si, Ge, GaAs and InP by 19%, and the traceless dipoles of 6 defects in Si and diamond by 26%, with every clear sign right. Most of those levels' shifts are largely the band's own. No other host was checked, and so no oxide or nitride."], "members": [{"member": "N on a site of O", "HSE06": 20.4, "DD-r²SCAN": 19.8, "r²SCAN": 17.5}, {"member": "a vacancy of O", "HSE06": 11.9, "DD-r²SCAN": 10.6, "r²SCAN": 8.2}], "agreement": {"margin": 0.7, "all methods": {"on_each_member's_sign": {"agree": 2, "disagree": 0}, "on_each_pair's_order": {"agree": 1, "disagree": 0}}, "DD-r²SCAN against HSE06": {"on_each_member's_sign": {"agree": 2, "disagree": 0}, "on_each_pair's_order": {"agree": 1, "disagree": 0}, "mean_difference": -0.95, "mean_absolute_difference_as_percent_of_the_mean_size": 5.9, "mean_absolute_difference_in_changes_between_members_as_percent_of_their_mean_size": 8.2}, "r²SCAN against HSE06": {"on_each_member's_sign": {"agree": 2, "disagree": 0}, "on_each_pair's_order": {"agree": 1, "disagree": 0}, "mean_difference": -3.3, "mean_absolute_difference_as_percent_of_the_mean_size": 20.4, "mean_absolute_difference_in_changes_between_members_as_percent_of_their_mean_size": 9.4}}}]}